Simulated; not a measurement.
{"reaction": "MoO2(acac)2 + SiH2Cl2 → MoO(SiH2ClO)(acac)2Cl", "what": "Addition in the gas: the Si–Cl bond of SiH2Cl2 adds across Mo=O, with Cl going to Mo.", "abbreviations": {"acac": "acetylacetonate, C5H7O2"}, "about": "One reaction of two uncharged molecules in the gas. The first is a precursor for atomic layer or chemical vapour deposition, a fragment of one or the product of its earlier exchanges, and the other a co-reactant, etchant, by-product or radical that it may meet. Such reactions run where doses overlap, and are only analogues of those on a surface. The reaction was listed by rule, so the same pair may react faster in another way, and its molecules may never have been made. Each is taken as a monomer, though some, such as BH3 and many of Al's, dimerise. Formulas show which atoms are joined, and no multiple bonds.", "method": {"program": "PySCF 2.15.1, in Gaussian basis sets with density fitting. Elements beyond Kr have scalar-relativistic core potentials, and lighter ones no relativity.", "search": "The learned potential OrbMol-v2 searched each molecule's shapes, conformers and spins. It sought the path from random guesses with the bonds half made, and by drawing the free molecules together, and followed each saddle down on both sides. Isomers of one complex are taken to interconvert freely.", "structures": "The lowest few forms of each molecule and the lowest path's saddles were relaxed in ωB97X-D3(BJ), in def2-TZVP with def2-SVP on C and H. So were that path's intermediates, and the reactants' complex and the deepest one where the potential binds them by over 34 kJ/mol, in one whole spin. That functional also gave the harmonic vibrations (by finite differences), the dipoles, the Mayer bond orders and the Hirshfeld charges, whose free atoms are spherical, spin-restricted Hartree–Fock ones. A structure that is marked as repeated is ωB97X-V's instead, as are its vibrations.", "energies": "Single points on those structures in def2-TZVPD, with no counterpoise correction. ωB97M-V is the main method, and each molecule has the spin that is lowest in it. Open shells are unrestricted, and so is a singlet saddle, pair's complex or molecule with a partly filled d shell, where ωB97X-D3(BJ) finds that lower. Those states were tested for stability only in that functional, from which the others start. The d⁰ molecules of Cr, Ru and Os were tested too, unless a doubt says otherwise, but are taken as open shells only where all four functionals prefer that by 8 kJ/mol or more, since exact exchange favours it. Other singlet molecules are restricted and untested. r²SCAN has no exact exchange, and usually puts barriers too low. Spin–orbit coupling is left out, but for the levels of free O, OH and halogen atoms, which are from separate first-order PBE0 runs in our DFT code.", "thermal_terms": "Ideal gases at 1 bar, of rigid rotors with unscaled harmonic vibrations, each in one conformer. The entropy of modes under about 100 cm⁻¹ is damped by Grimme's formula. All the methods share these terms.", "rates": "Transition-state theory from the free reactants over each saddle, with Eckart's tunnelling. That is in series with their meeting, as hard spheres 5 Å across, and with the products' parting, by detailed balance with such a meeting (or for a single product, with its falling apart at kT/h). They're forward rates, in the limit of high pressure, with any complex in a steady state. An error of 10 kJ/mol changes one eightfold at 300 °C. The shared entropies' error can be tenfold too, and isn't in the spread."}, "known_errors": ["Against measurements on small molecules, ωB97M-V missed three of our five marks. Its reaction enthalpies are off by 7 kJ/mol on average (8%) in 27 cases with no transition metal, which passed, and by 20 (24%) in 14 with one, which missed. Its 16 rates of abstraction are off threefold on average, which passed. Its 12 other rates are off twentyfold, and their changes between like cases by 106%, which missed. The worst are its only two of transition metals: Ti(NMe2)4 with NH3 is ten million times too slow, for no known reason, and Fe(CO)4 with H2, which changes spin, 20,000 times too fast. Its 20 activation energies are off by 7 kJ/mol (42%), which missed. In that order CCSD(T), which lacks that Ti case, is off by 6%, 16%, elevenfold, eightfold and 21%. Four more cases have no calculated rate. Nearly all the rates are of silanes and germanes, and none is of Mo, W, Ru, Rh or Ir, nor of an exchange between centres, a silylation, an addition to an oxo or a transfer of O.", "In 47 random cases with a rate, most of them small, a separate search from other random starts gave one over ten times higher in 1 (2%), by 300,000 times, and over ten times lower in 2.", "DFT refines only the potential's lowest saddle for a stage, unless that fails. "], "molecules": {"MoO2(acac)2": {"spin": "singlet", "charges_e": ["Mo +0.93"], "dipole_D": 7.13, "symmetry_number": 2}, "SiH2Cl2": {"spin": "singlet", "reacting_bonds": ["Si–Cl 2.04 Å, order 1.18"], "charges_e": ["Si +0.35"], "dipole_D": 1.23, "symmetry_number": 2}, "MoO(SiH2ClO)(acac)2Cl": {"repeated": "So it was repeated in ωB97X-V, which gave any structure and vibrations here. ", "spin": "singlet", "reacting_bonds": ["Mo–Cl 2.35 Å, order 1.04", "Si–O 1.65 Å, order 1.04"], "charges_e": ["Mo +0.97", "Si +0.40"], "dipole_D": 4.24, "symmetry_number": 1}}, "the_parted_bond_in_the_product": "Si–Cl 3.62 Å, order 0.00", "reaction_enthalpy_at_298_K_kJ_mol": {"ωB97M-V": -5.3, "PW6B95-D3(BJ)": -11.3, "PBE0-D3(BJ)": -9.3, "r²SCAN-D4": -11.0, "range": "6.0 kJ/mol, 65% of their mean size", "signs": "agree"}, "of_which_zero_point_kJ_mol": 1.3, "reaction_entropy_at_298_K_J_mol_K": -174.1, "ωB97M-V_reaction_free_energy_at_1_bar_kJ_mol": {"100 °C": 60.7, "200 °C": 79.3, "300 °C": 97.9, "400 °C": 116.4}, "paths": [{"whole_spin": "singlet", "tries": 232, "path": "The lowest found. A lower one may exist.", "stages": [{"saddle_between": "the reactants' complex and the product, by descents on the potential, whose saddle is like this one", "imaginary_mode_cm-1": "137i", "enthalpy_over_the_free_reactants_at_298_K_kJ_mol": {"ωB97M-V": 47.4, "PW6B95-D3(BJ)": 41.5, "PBE0-D3(BJ)": 46.2, "r²SCAN-D4": 32.6, "range": "14.8 kJ/mol, 35% of their mean size", "signs": "agree"}, "of_which_zero_point_kJ_mol": 5.1, "entropy_at_298_K_J_mol_K": -197.5, "parting": ["Si–Cl 2.40 Å, order 0.60"], "forming": ["Mo–Cl 2.98 Å, order 0.44", "Si–O 1.72 Å, order 0.82"], "charge_on_the_first_reactants_atoms_e": 0.4, "structure_Å": "Mo 0.00 0.00 0.00; C 0.23 -4.21 0.40; H 0.48 -4.25 1.46; H 0.66 -5.07 -0.14; H -0.87 -4.25 0.31; C 0.68 -2.91 -0.19; O 0.39 -1.88 0.55; C 1.34 -2.84 -1.40; H 1.55 -3.77 -1.93; C 1.80 -1.63 -1.95; C 2.61 -1.63 -3.22; H 1.96 -1.30 -4.04; H 3.44 -0.91 -3.14; H 3.00 -2.63 -3.47; O 1.57 -0.49 -1.44; C 1.70 3.59 -1.50; H 1.47 3.26 -2.52; H 0.89 4.25 -1.18; H 2.66 4.13 -1.50; C 1.74 2.39 -0.61; O 0.60 1.76 -0.54; C 2.85 2.01 0.10; H 3.76 2.60 0.02; C 2.82 0.91 1.01; C 4.01 0.60 1.87; H 4.39 -0.40 1.60; H 3.69 0.55 2.92; H 4.82 1.34 1.75; O 1.82 0.16 1.16; O -1.06 -0.72 -1.25; O -0.82 0.22 1.40; Cl -2.40 1.60 -0.77; Si -2.78 -0.72 -1.25; H -3.43 -0.32 -2.50; H -3.44 -0.79 0.06; Cl -2.84 -2.86 -1.62"}], "lowest_complexes_found": [{"what": "the reactants' complex", "enthalpy_over_the_free_reactants_at_298_K_kJ_mol": {"ωB97M-V": -28.3, "PW6B95-D3(BJ)": -28.9, "PBE0-D3(BJ)": -27.7, "r²SCAN-D4": -26.1, "range": "2.8 kJ/mol, 10% of their mean size", "signs": "agree"}, "entropy_at_298_K_J_mol_K": -162.0, "parting": ["Si–Cl 2.05 Å, order 1.11"], "forming": ["Mo–Cl 4.15 Å, order 0.00", "Si–O 2.79 Å, order 0.06"], "charge_on_the_first_reactants_atoms_e": 0.08}]}], "rates": {"°C": [100, 200, 300, 400], "log10_rate_constant_cm3_per_molecule_and_s": {"ωB97M-V": [-23.4, -21.9, -20.9, -20.2], "PW6B95-D3(BJ)": [-22.6, -21.3, -20.4, -19.7], "PBE0-D3(BJ)": [-23.3, -21.8, -20.8, -20.1], "r²SCAN-D4": [-21.4, -20.3, -19.6, -19.0], "range": [2.0, 1.6, 1.3, 1.2]}, "ωB97M-V_log10_chance_per_collision": [-13.8, -12.4, -11.4, -10.7], "ωB97M-V_limited_at_300_°C_by": "a saddle", "ωB97M-V_tunnelling_factor_at_the_highest_saddle": [1.0, 1.0, 1.0, 1.0]}, "doubts": ["A single product has to lose its energy in collisions, so at a reactor's low pressure the rate can be far lower, or the product may fall apart in another way.", "Some of these results are doubtful; see the notes after them."], "notes_on_the_results": {"doubts": ["On the potential the singlet saddle's descent towards the products stops in a strained form, about 21 kJ/mol over them. The way between the two wasn't sought, so the barrier may be higher."]}, "run_times": ["search over shapes, conformers and spins, with the learned potential OrbMol-v2, 2 runs (31 to 36 atoms): 189 to 459 s each on 16 vCPUs (AMD EPYC).", "ωB97X-D3(BJ) relaxations and vibrations, and single points in four functionals, in PySCF, 2 runs (31 to 36 atoms): 3,719 to 12,403 s each on 32 vCPUs (AMD EPYC).", "search over shapes, conformers and spins, with the learned potential OrbMol-v2 (5 atoms): 13 s on 4 vCPUs (Intel Xeon).", "ωB97X-D3(BJ) relaxations and vibrations, and single points in four functionals, in PySCF (5 atoms): 66 s on 4 vCPUs (AMD EPYC).", "search for a reaction's path, with the learned potential OrbMol-v2, 2 runs (36 atoms): 2,639 to 4,300 s each on 16 vCPUs (AMD EPYC).", "ωB97X-D3(BJ) saddle search and vibrations, and single points in four functionals, in PySCF (36 atoms): 9,488 s on 32 vCPUs (AMD EPYC).", "ωB97X-D3(BJ) relaxation of a complex, its vibrations, and single points in four functionals, in PySCF (36 atoms): 27,981 s on 32 vCPUs (AMD EPYC).", "ωB97X-V relaxations and vibrations, and single points in four functionals, in PySCF (36 atoms): 27,054 s on 32 vCPUs (Intel Xeon)."]}